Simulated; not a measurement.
{"reaction": "Rh(CH2CHCHCH2)Cp + HCl → Rh(CH2CHCHCH2)Cl + CpH", "what": "Protolysis in the gas: the Cl of HCl takes the place of Cp on Rh, and that leaves with its H.", "abbreviations": {"CpH": "cyclopentadiene, C5H6", "Cp": "cyclopentadienyl, C5H5", "CH2CHCHCH2": "butadiene"}, "about": "One reaction of two uncharged molecules in the gas. The first is a precursor for atomic layer or chemical vapour deposition, a fragment of one or the product of its earlier exchanges, and the other a co-reactant, etchant, by-product or radical that it may meet. Such reactions run where doses overlap, and are only analogues of those on a surface. The reaction was listed by rule, so the same pair may react faster in another way, and its molecules may never have been made. Each is taken as a monomer, though some, such as BH3 and many of Al's, dimerise. Formulas show which atoms are joined, and no multiple bonds.", "method": {"program": "PySCF 2.15.1, in Gaussian basis sets with density fitting. Elements beyond Kr have scalar-relativistic core potentials, and lighter ones no relativity.", "search": "The learned potential OrbMol-v2 searched each molecule's shapes, conformers and spins. It sought the path from random guesses with the bonds half made, and by drawing the free molecules together, and followed each saddle down on both sides. Isomers of one complex are taken to interconvert freely.", "structures": "The lowest few forms of each molecule and the lowest path's saddles were relaxed in ωB97X-D3(BJ), in def2-TZVP with def2-SVP on C and H. So were that path's intermediates, and the reactants' complex and the deepest one where the potential binds them by over 34 kJ/mol, in one whole spin. That functional also gave the harmonic vibrations (by finite differences), the dipoles, the Mayer bond orders and the Hirshfeld charges, whose free atoms are spherical, spin-restricted Hartree–Fock ones.", "energies": "Single points on those structures in def2-TZVPD, with no counterpoise correction. ωB97M-V is the main method, and each molecule has the spin that is lowest in it. Open shells are unrestricted, and so is a singlet saddle, pair's complex or molecule with a partly filled d shell, where ωB97X-D3(BJ) finds that lower. Those states were tested for stability only in that functional, from which the others start. The d⁰ molecules of Cr, Ru and Os were tested too, unless a doubt says otherwise, but are taken as open shells only where all four functionals prefer that by 8 kJ/mol or more, since exact exchange favours it. Other singlet molecules are restricted and untested. r²SCAN has no exact exchange, and usually puts barriers too low. Spin–orbit coupling is left out, but for the levels of free O, OH and halogen atoms, which are from separate first-order PBE0 runs in our DFT code.", "CCSD(T)": "On restricted Hartree–Fock orbitals with a frozen core, in def2-TZVPP, plus MP2's change on going to def2-QZVPP. It isn't extrapolated to a complete basis. Transition metals' outer s and p shells, and the d shells of Ga to Br and In to I, are correlated in these valence bases with no counterpoise correction, which overbinds their saddles and complexes (by up to 26 kJ/mol, or 39%, in a few tests in MP2).", "thermal_terms": "Ideal gases at 1 bar, of rigid rotors with unscaled harmonic vibrations, each in one conformer. The entropy of modes under about 100 cm⁻¹ is damped by Grimme's formula. All the methods share these terms.", "rates": "Transition-state theory from the free reactants over each saddle, with Eckart's tunnelling. That is in series with their meeting, as hard spheres 5 Å across, and with the products' parting, by detailed balance with such a meeting (or for a single product, with its falling apart at kT/h). They're forward rates, in the limit of high pressure, with any complex in a steady state. An error of 10 kJ/mol changes one eightfold at 300 °C. The shared entropies' error can be tenfold too, and isn't in the spread."}, "known_errors": ["Against measurements on small molecules, ωB97M-V missed three of our five marks. Its reaction enthalpies are off by 7 kJ/mol on average (8%) in 27 cases with no transition metal, which passed, and by 20 (24%) in 14 with one, which missed. Its 16 rates of abstraction are off threefold on average, which passed. Its 12 other rates are off twentyfold, and their changes between like cases by 106%, which missed. The worst are its only two of transition metals: Ti(NMe2)4 with NH3 is ten million times too slow, for no known reason, and Fe(CO)4 with H2, which changes spin, 20,000 times too fast. Its 20 activation energies are off by 7 kJ/mol (42%), which missed. In that order CCSD(T), which lacks that Ti case, is off by 6%, 16%, elevenfold, eightfold and 21%. Four more cases have no calculated rate. Nearly all the rates are of silanes and germanes, and none is of Mo, W, Ru, Rh or Ir, nor of an exchange between centres, a silylation, an addition to an oxo or a transfer of O.", "In 47 random cases with a rate, most of them small, a separate search from other random starts gave one over ten times higher in 1 (2%), by 300,000 times, and over ten times lower in 2.", "DFT refines only the potential's lowest saddle for a stage, unless that fails. "], "molecules": {"Rh(CH2CHCHCH2)Cp": {"spin": "singlet", "reacting_bonds": ["Rh–C 2.20 Å, order 0.41; summed over that group's 5 donor atoms, 1.89"], "charges_e": ["Rh +0.34"], "dipole_D": 0.78, "symmetry_number": 1}, "HCl": {"spin": "singlet", "reacting_bonds": ["H–Cl 1.28 Å, order 0.99"], "dipole_D": 1.26, "symmetry_number": 1}, "Rh(CH2CHCHCH2)Cl": {"spin": "singlet", "reacting_bonds": ["Rh–Cl 2.24 Å, order 0.85"], "charges_e": ["Rh +0.33"], "dipole_D": 5.5, "symmetry_number": 1}, "CpH": {"spin": "singlet", "reacting_bonds": ["H–C 1.11 Å, order 0.92"], "dipole_D": 0.49, "symmetry_number": 2}}, "reaction_enthalpy_at_298_K_kJ_mol": {"ωB97M-V": 97.8, "PW6B95-D3(BJ)": 96.1, "PBE0-D3(BJ)": 93.4, "r²SCAN-D4": 90.3, "CCSD(T)": 108.5, "range": "18.2 kJ/mol, 19% of their mean size", "signs": "agree"}, "of_which_zero_point_kJ_mol": 6.9, "reaction_entropy_at_298_K_J_mol_K": 43.8, "ωB97M-V_reaction_free_energy_at_1_bar_kJ_mol": {"100 °C": 81.5, "200 °C": 77.6, "300 °C": 73.9, "400 °C": 70.4}, "paths": [{"whole_spin": "singlet", "tries": 160, "path": "The lowest found. A lower one may exist.", "stages": [{"saddle_between": "the reactants' complex and the products' complex, by descents in DFT", "imaginary_mode_cm-1": "67i", "enthalpy_over_the_free_reactants_at_298_K_kJ_mol": {"ωB97M-V": 101.4, "PW6B95-D3(BJ)": 97.9, "PBE0-D3(BJ)": 88.2, "r²SCAN-D4": 80.8, "range": "20.6 kJ/mol, 22% of their mean size", "signs": "agree"}, "of_which_zero_point_kJ_mol": -0.3, "entropy_at_298_K_J_mol_K": -141.1, "parting": ["Rh–C 2.24 Å, order 0.39; summed over that group's 5 donor atoms, 1.07", "H–Cl 1.34 Å, order 0.79"], "forming": ["Rh–Cl 2.64 Å, order 0.31", "H–C 1.82 Å, order 0.14"], "charge_on_the_first_reactants_atoms_e": -0.01, "structure_Å": "Rh 0.00 0.00 0.00; C -1.39 0.01 -1.51; H -2.35 -0.48 -1.33; H -0.93 -0.26 -2.47; C -1.23 1.34 -0.98; H -2.03 1.86 -0.45; C 0.09 1.86 -0.97; H 0.31 2.77 -0.40; C 1.13 1.01 -1.46; H 1.02 0.47 -2.41; H 2.16 1.28 -1.21; C -1.14 -1.64 1.17; H -2.21 -1.54 0.95; C -0.15 -2.22 0.29; H -0.32 -2.60 -0.72; C 1.04 -2.37 1.04; H 1.98 -2.77 0.65; C 0.77 -2.01 2.39; H 1.46 -2.11 3.23; C -0.57 -1.57 2.47; H -1.08 -1.21 3.36; Cl 1.55 0.96 1.91; H 1.26 -0.26 2.37"}], "lowest_complexes_found": [{"what": "the products' complex", "enthalpy_over_the_free_reactants_at_298_K_kJ_mol": {"ωB97M-V": -3.4, "PW6B95-D3(BJ)": -1.6, "PBE0-D3(BJ)": -9.6, "r²SCAN-D4": -23.2, "range": "21.6 kJ/mol, 229% of their mean size", "signs": "too near zero to tell"}, "entropy_at_298_K_J_mol_K": -154.5, "parting": ["Rh–C 2.14 Å, order 0.50; summed over that group's 5 donor atoms, 2.25", "H–Cl 2.56 Å, order 0.02"], "forming": ["Rh–Cl 2.41 Å, order 0.74", "H–C 1.10 Å, order 0.94"], "charge_on_the_first_reactants_atoms_e": 0.34}]}], "rates": {"°C": [100, 200, 300, 400], "log10_rate_constant_cm3_per_molecule_and_s": {"ωB97M-V": [-28.0, -24.9, -22.8, -21.3], "PW6B95-D3(BJ)": [-27.5, -24.5, -22.4, -21.0], "PBE0-D3(BJ)": [-26.2, -23.4, -21.6, -20.3], "r²SCAN-D4": [-25.1, -22.6, -20.9, -19.7], "range": [2.9, 2.3, 1.9, 1.6]}, "ωB97M-V_log10_chance_per_collision": [-18.6, -15.5, -13.5, -12.0], "ωB97M-V_limited_at_300_°C_by": "a saddle", "ωB97M-V_tunnelling_factor_at_the_highest_saddle": [1.0, 1.0, 1.0, 1.0]}, "doubts": ["Some of these results are doubtful; see the notes after them."], "notes_on_the_results": {"doubts": ["On the potential the singlet saddle's descent towards the reactants stops in a strained form, about 109 kJ/mol over them. The way between the two wasn't sought, so the barrier may be higher."]}, "run_times": ["search over shapes, conformers and spins, with the learned potential OrbMol-v2, 4 runs (2 to 21 atoms): 10 to 123 s each on 4 vCPUs (AMD EPYC).", "ωB97X-D3(BJ) relaxations and vibrations, and single points in four functionals, in PySCF, 2 runs (12 to 21 atoms): 1,273 to 1,569 s each on 8 vCPUs (AMD EPYC).", "ωB97X-D3(BJ) relaxations and vibrations, and single points in four functionals, in PySCF, 2 runs (2 to 11 atoms): 8 to 154 s each on 4 vCPUs (AMD EPYC).", "search for a reaction's path, with the learned potential OrbMol-v2, 2 runs (23 atoms): 879 to 933 s each on 16 vCPUs (AMD EPYC).", "ωB97X-D3(BJ) saddle search and vibrations, and single points in four functionals, in PySCF (23 atoms): 11,018 s on 8 vCPUs (AMD EPYC).", "ωB97X-D3(BJ) relaxation of a complex, its vibrations, and single points in four functionals, in PySCF (23 atoms): 2,647 s on 8 vCPUs (AMD EPYC).", "CCSD(T) in a triple-zeta basis, and MP2 in that and a quadruple-zeta one, in PySCF (21 atoms): 12,589 s on 32 vCPUs (AMD EPYC).", "CCSD(T) in a triple-zeta basis, and MP2 in that and a quadruple-zeta one, in PySCF (2 atoms): 4 s on 4 vCPUs (AMD EPYC).", "CCSD(T) in a triple-zeta basis, and MP2 in that and a quadruple-zeta one, in PySCF (12 atoms): 1,085 s on 16 vCPUs (Intel Xeon).", "CCSD(T) in a triple-zeta basis, and MP2 in that and a quadruple-zeta one, in PySCF (11 atoms): 295 s on 8 vCPUs (AMD EPYC)."]}